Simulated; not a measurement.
{"property": "nucleation of a metal on a surface: a small cluster, flat against heaped", "metal": "Fe", "atoms": 4, "substrate": "monolayer MoSe₂", "series": ["Fe clusters on monolayer MoSe₂, by the number of atoms", "Clusters of 4 atoms on monolayer MoSe₂, by the metal", "Clusters of 4 Fe atoms, by the substrate"], "slab": "It's one free-standing layer. Its cell has 48 atoms.", "method": "Plane-wave PAW DFT, with a dipole correction, a 2×2 k-mesh and 0.03 eV of Gaussian smearing, from which the energies are extrapolated to none. r²SCAN+rVV10 (cutoff 510 eV) chose the structures. PBEsol (420 eV) and rev-vdW-DF2 (420 eV) relaxed those again wherever they give a value, with no wider search. Each of these has its own lattice constant. HSE06+D3(BJ) (420 eV) gives single points on r²SCAN+rVV10's structures. In the DFT code each final energy had a search for lower electronic states with collinear spins, which doesn't try every magnetic order. There is no spin–orbit, zero-point or thermal term, and no vibrations were calculated. The free atom is in each method's lowest state, which needn't be the real atom's.", "search": "The learned potentials PET-MAD-S v1.6.0 and PET-OMat-S v1.0.0 (with D3) and a third one relaxed 450 random, grown and altered starts, and any that split or came within 4.3 Å of its periodic image was dropped. r²SCAN+rVV10 at 450 eV on a 1×1 k-mesh shifted off Γ began to relax 20 of their low structures, and went on with 7, of which 4 had the full settings. A potential also chose some of the relaxations' steps, but every structure here ends on DFT's own forces (at most 0.06 eV/Å, or 0.08 in the other relaxed methods).", "definitions": "A cluster is heaped if an atom sits on top of others, or stands over 1.2 Å above one and clearly further from the slab, so an upright one counts. Any other is called flat, and can be tilted, puckered or even three-dimensional. Either may be a saddle. One under which a bond of the slab has parted counts apart, as reacted. Reactions, alloying and defects weren't searched for. But for their difference, the energies are of the lower of flat and heaped, and a positive binding is a gain.", "known_errors": "This method missed our own marks against measurements. In r²SCAN+rVV10, dimers' binding on metals had a median error of 47% (0.09 eV; always guessing the measured median gives 34%), too strong in 6 of 14, with the right sign in 10 of 11 changes over 0.1 eV. Lone atoms' binding, nearly all on metals, had a median error of 26% (0.53 eV; always guessing the measured median gives 15%), too strong in 21 of 26, with the right sign in 48 of 62 changes over 0.1 eV. Whether the flat cluster of six is the lower gave the observed wetting in 50 of 59 pairs, and wrongly said 'wets' in 9 and 'does not wet' in 0, while guessing that metals alone are wetted gets 50. No nitride, silica or passivated face was among these. A search of twice the effort from another seed, on 25 random pairs of this sort, ended over 0.1 eV lower for 8 of 129 structures and as much higher for 1 (by at most 1.2 eV, or 11% of that one's binding against free atoms). It found 6 forms that the first hadn't, and missed 3. With a denser mesh (and a metal one layer thicker) or a wider sheet, the binding per atom of 12 clusters of four against free atoms moved by at most 0.09 eV (2%). Heaped less flat moved by at most 0.11 eV (10% of its mean size), but for one case whose new search missed the lowest heap, by 2.0 eV.", "doubts": ["Some of these results are doubtful; see the notes after them."], "note": "Its flat form's atoms differ in height by 1.2 Å, so that form isn't a level layer.", "energies_eV": {"heaped less flat, for the whole cluster (positive if flat is lower)": {"r²SCAN+rVV10": -0.38, "PBEsol": -0.8, "rev-vdW-DF2": -0.58, "HSE06+D3(BJ)": 0.04}, "binding per atom, against lone adatoms": {"r²SCAN+rVV10": 0.84, "PBEsol": 0.93, "rev-vdW-DF2": 0.96, "HSE06+D3(BJ)": 0.75}, "binding of the last atom, against a lone adatom": {"r²SCAN+rVV10": 1.71, "PBEsol": 1.95, "rev-vdW-DF2": 1.77}, "energy per atom over the bulk metal": {"r²SCAN+rVV10": 2.38, "PBEsol": 2.32, "rev-vdW-DF2": 2.23}, "binding per atom, against free atoms": {"r²SCAN+rVV10": 2.5, "PBEsol": 3.33, "rev-vdW-DF2": 2.81, "HSE06+D3(BJ)": 1.63}, "binding against two clusters, of 2 and 2 atoms": {"r²SCAN+rVV10": 2.68, "PBEsol": 3.18, "rev-vdW-DF2": 2.82, "HSE06+D3(BJ)": 1.72}}, "agreement_on_the_sign": {"heaped less flat, for the whole cluster (positive if flat is lower)": "too close to tell, as a value is within 0.05 eV of zero", "binding per atom, against lone adatoms": "all 4 methods agree"}, "reacted_over_the_lowest_intact_in_r²SCAN+rVV10_eV": -2.77, "structures_in_r²SCAN+rVV10": {"surface_cell_ang": [[13.22, 0.0], [6.61, 11.44]], "flat": {"shape": "planar", "raised_atoms": 0, "distances_between_neighbours_ang": [2.3, 2.3, 2.31, 2.31, 2.32], "each_atom's_nearest_in_the_slab_ang": ["Se 2.50", "Se 2.50", "Se 2.45", "Se 2.36, Se 2.36, Se 2.37"], "heights_over_the_clean_slab's_highest_atom_but_H_ang": [2.48, 2.48, 2.41, 1.3], "largest_move_of_a_slab_atom_but_H_ang": 0.17, "bader_charge_e": 0.99, "atoms'_Hirshfeld_moments_muB": [3.2, 3.2, 3.3, 2.7], "moment_of_the_cell_muB": 12.0, "highest_filled_and_lowest_empty_level_on_the_mesh_from_the_vacuum_eV": [-4.14, -3.76], "binding_within_the_cluster_lifted_off_and_frozen_eV": 6.82, "binding_of_that_frozen_cluster_to_the_slab_eV": 2.8, "distance_to_its_periodic_image_ang": 10.3, "atoms_from_its_middle_ang": ["Fe 0.50 1.05 0.31", "Fe -0.66 -0.96 0.31", "Fe 1.64 -0.94 0.25", "Fe -1.48 0.85 -0.87"], "nearest_slab_atoms_ang": ["Se 0.30 1.86 -2.05", "Se -1.47 -1.19 -2.05", "Se -3.20 1.85 -2.14", "Se 1.85 -1.07 -2.19", "Mo -1.45 0.84 -3.75"]}, "heaped": {"shape": "three-dimensional", "raised_atoms": 1, "distances_between_neighbours_ang": [2.25, 2.29, 2.3, 2.39, 2.39, 2.76], "each_atom's_nearest_in_the_slab_ang": ["Se 3.40", "Se 2.27, Se 2.35, Se 2.52", "Se 2.27, Se 2.35, Se 2.53", "Se 2.51, Se 2.52"], "heights_over_the_clean_slab's_highest_atom_but_H_ang": [3.26, 1.31, 1.31, 1.92], "largest_move_of_a_slab_atom_but_H_ang": 0.34, "bader_charge_e": 1.19, "atoms'_Hirshfeld_moments_muB": [3.2, 2.5, 2.5, 2.8], "moment_of_the_cell_muB": 10.0, "highest_filled_and_lowest_empty_level_on_the_mesh_from_the_vacuum_eV": [-3.84, -3.51], "binding_within_the_cluster_lifted_off_and_frozen_eV": 7.37, "binding_of_that_frozen_cluster_to_the_slab_eV": 2.63, "distance_to_its_periodic_image_ang": 10.5, "atoms_from_its_middle_ang": ["Fe 0.42 -0.24 1.31", "Fe 1.05 0.99 -0.64", "Fe -0.33 -1.40 -0.64", "Fe -1.14 0.66 -0.04"], "nearest_slab_atoms_ang": ["Se 1.53 -0.88 -1.84", "Se -0.50 2.24 -1.88", "Se -2.19 -0.68 -1.88", "Se 2.92 2.15 -1.88", "Se -0.40 -3.60 -1.88", "Mo 1.22 1.15 -3.53", "Mo -0.39 -1.63 -3.53"]}, "reacted": {"shape": "three-dimensional", "distances_between_neighbours_ang": [2.27, 2.27, 2.27, 2.61, 2.62, 2.62], "each_atom's_nearest_in_the_slab_ang": ["Se 2.37, Se 2.47, Se 2.47", "Se 2.37, Se 2.47, Se 2.47", "Mo 2.37, Mo 2.39, Mo 2.39, Se 2.55", "Se 2.37, Se 2.47, Se 2.47"], "heights_over_the_clean_slab's_highest_atom_but_H_ang": [1.08, 1.07, -0.63, 1.07], "slab_bonds_parted": {"Mo–Se": 3}, "largest_move_of_a_slab_atom_but_H_ang": 2.9, "bader_charge_e": 1.69, "atoms'_Hirshfeld_moments_muB": [2.9, 2.9, 1.9, 2.9], "moment_of_the_cell_muB": 10.0, "highest_filled_and_lowest_empty_level_on_the_mesh_from_the_vacuum_eV": [-4.65, -4.41], "distance_to_its_periodic_image_ang": 10.6, "atoms_from_its_middle_ang": ["Fe -1.31 -0.76 0.43", "Fe 1.31 -0.75 0.42", "Fe -0.01 -0.01 -1.27", "Fe 0.01 1.51 0.42"], "nearest_slab_atoms_ang": ["Se 0.00 0.00 2.26", "Mo -1.84 -1.06 -2.37", "Mo 1.84 -1.04 -2.37", "Mo 0.01 2.12 -2.37", "Se 1.73 2.91 -0.65", "Se 3.39 0.04 -0.65", "Se -3.38 0.04 -0.65", "Se -1.65 -2.94 -0.65", "Se -1.71 2.91 -0.66", "Se 1.66 -2.94 -0.66", "Se 0.00 0.00 -3.83"]}}, "states_in_HSE06+D3(BJ)": {"flat": {"moment_of_the_cell_muB": 12.0, "highest_filled_and_lowest_empty_level_on_the_mesh_from_the_vacuum_eV": [-4.2, -3.48]}, "heaped": {"moment_of_the_cell_muB": 10.0, "highest_filled_and_lowest_empty_level_on_the_mesh_from_the_vacuum_eV": [-3.77, -3.18]}, "clean slab": {"band_edges_from_the_vacuum_on_a_3x3_mesh_through_Gamma_eV": [-5.72, -3.81]}, "D3's_part_of_heaped_less_flat_which_can_jump_with_coordination_eV": 0.05}, "lone_adatom": {"binding_against_the_free_atom_eV": {"r²SCAN+rVV10": 1.66, "PBEsol": 2.4, "rev-vdW-DF2": 1.85, "HSE06+D3(BJ)": 0.88}, "in_r²SCAN+rVV10": {"each_atom's_nearest_in_the_slab_ang": ["Se 2.26, Se 2.26, Se 2.26, Mo 2.59"], "heights_over_the_clean_slab's_highest_atom_but_H_ang": [1.01], "largest_move_of_a_slab_atom_but_H_ang": 0.2, "bader_charge_e": 0.57, "atoms'_Hirshfeld_moments_muB": [2.5], "moment_of_the_cell_muB": 2.0, "highest_filled_and_lowest_empty_level_on_the_mesh_from_the_vacuum_eV": [-4.53, -3.67]}}, "free_atom's_unpaired_electrons": {"r²SCAN+rVV10": 4.0, "PBEsol": 4.0, "rev-vdW-DF2": 4.0, "HSE06+D3(BJ)": 4.0}, "bulk_metal_cohesive_energy_eV": {"r²SCAN+rVV10": 4.88, "PBEsol": 5.66, "rev-vdW-DF2": 5.03}, "clean_slab_in_r²SCAN+rVV10": {"band_edges_from_the_vacuum_on_a_3x3_mesh_through_Gamma_eV": [-5.58, -4.01]}, "other_runs": "Those of the lone adatom, the clean slab and the other references are in this pair's record of two atoms, and each smaller cluster's in its own.", "notes_on_the_results": {"doubts": ["With 2, 3 and 4 Fe a reacted structure lies lower in r²SCAN+rVV10, so the intact ones that the energies use are only metastable.", "The program questioned the state or energy of the heaped cluster in HSE06+D3(BJ) (lost_charge_order)."]}, "run_times": ["relaxations with a learned potential, and not DFT, 5 runs (52 atoms): 1 to 12 s each on one shared H100.", "search for a cluster's structures on the learned potential PET-MAD-S v1.6.0 (52 atoms): 186 s on 8 vCPUs (Intel Xeon).", "search for a cluster's structures on the learned potential PET-OMat-S v1.0.0 (52 atoms): 187 s on 8 vCPUs (Intel Xeon).", "r²SCAN+rVV10 points of a first look at a cluster, in the DFT code, 10 runs (52 atoms): 12 to 16 s each on one H100.", "r²SCAN+rVV10 points of a first look at a cluster (first steps chosen on PET-MAD-S v1.6.0, corrected to them), in the DFT code, 5 runs (52 atoms): 21 to 32 s each on one H100.", "r²SCAN+rVV10 points of a first look at a cluster (first steps chosen on PET-OMat-S v1.0.0, corrected to them), in the DFT code, 5 runs (52 atoms): 17 to 26 s each on one H100.", "r²SCAN+rVV10 points that relax a cluster (first steps chosen on PET-OMat-S v1.0.0, corrected to them), in the DFT code (52 atoms): 27 s on one H100.", "r²SCAN+rVV10 points that relax a cluster (first steps chosen on PET-MAD-S v1.6.0, corrected to them), in the DFT code, 3 runs (52 atoms): 24 to 48 s each on one H100.", "r²SCAN+rVV10 points that relax a cluster, in the DFT code, 3 runs (52 atoms): 12 to 24 s each on one H100.", "r²SCAN+rVV10 points that relax a cluster, with the search for lower states (first steps chosen on PET-OMat-S v1.0.0, corrected to them), in the DFT code (52 atoms): 53 s on one H100.", "r²SCAN+rVV10 points that relax a cluster, with the search for lower states (first steps chosen on PET-MAD-S v1.6.0, corrected to them), in the DFT code, 3 runs (52 atoms): 53 to 67 s each on one H100.", "PBEsol points that relax a cluster, with the search for lower states (first steps chosen on PET-OMat-S v1.0.0, corrected to them), in the DFT code (52 atoms): 31 s on one H100.", "rev-vdW-DF2 points that relax a cluster, with the search for lower states (first steps chosen on PET-OMat-S v1.0.0, corrected to them), in the DFT code (52 atoms): 33 s on one H100.", "HSE06+D3(BJ) single point of a cluster on its slab, with the search for lower states, in the DFT code, 2 runs (52 atoms): 221 to 230 s each on one H100.", "r²SCAN+rVV10 single points of a cluster lifted off its slab, with the search for lower states, in the DFT code, 2 runs (4 atoms): 16 to 22 s each on one H100.", "PBEsol points that relax a cluster, with the search for lower states (first steps chosen on PET-MAD-S v1.6.0, corrected to them), in the DFT code (52 atoms): 41 s on one H100.", "rev-vdW-DF2 points that relax a cluster, with the search for lower states (first steps chosen on PET-MAD-S v1.6.0, corrected to them), in the DFT code (52 atoms): 43 s on one H100."]}